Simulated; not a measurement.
{"formula": "Ba4GaNbO8", "space_group": "P2_1/c", "property": "band gap", "method": {"name": "HSE06, without phonons or spin–orbit coupling, but for the values that name the coupling", "program": "dft"}, "notes": ["Coordinates of k are in the reciprocal axes of the conventional cell."], "structure": {"cell": {"a": 7.526, "b": 6.031, "c": 20.921, "beta": 98.12}, "sites": [["Ba", "4e", 0.0137, 0.2445, 0.3623], ["Ba", "4e", 0.2032, 0.2264, 0.0474], ["Ba", "4e", 0.3518, 0.7243, 0.288], ["Ba", "4e", 0.4662, 0.7385, 0.0972], ["Ga", "4e", 0.2351, 0.7204, 0.9403], ["Nb", "4e", 0.1559, 0.2379, 0.2117], ["O", "4e", 0.0002, 0.5023, 0.2486], ["O", "4e", 0.0502, 0.7303, 0.3688], ["O", "4e", 0.1547, 0.6964, 0.5168], ["O", "4e", 0.2627, 0.0827, 0.4452], ["O", "4e", 0.2763, 0.0304, 0.6699], ["O", "4e", 0.2843, 0.0078, 0.1766], ["O", "4e", 0.3118, 0.2421, 0.7918], ["O", "4e", 0.4375, 0.6522, 0.4174]], "relaxed_in": "r²SCAN", "starting_structure": "a guess, made by putting other elements into another crystal's structure, and relaxing or resizing it with learned potentials"}, "values": {"band_gap_eV": 4.69, "gap_type": "direct", "valence_top_at": "zone-boundary point k = (0.5, 0, 0)", "conduction_bottom_at": "zone-boundary point k = (0.5, 0, 0)", "least_direct_gap_eV": 4.69, "band_gap_with_spin_orbit_eV": 4.68}, "ground_state": {"method": "r²SCAN", "program": "dft", "energy_above_hull_meV_per_atom": 0, "band_gap_eV": 3.66, "magnetic_order": "none"}, "notes_on_the_results": {"notes": ["The valence bands are as high at Γ, to within 0.01 eV.", "The gap with spin–orbit coupling is HSE06's, less the 0.01 eV that the coupling takes from the gap in r²SCAN on this structure."], "on_the_method": {"known_error": "In our tests on 35 oxides of early transition metals to which it gave over 4 eV, HSE06's gap was always wider than the measured one, mostly an edge of absorption, by 1.0 eV on average."}}, "run_times": {"this_property": ["HSE06 single point with band energies (56 atoms, 9 k-points, bands at 8 k-points): 54 s on 32 vCPUs (AMD EPYC).", "r²SCAN+SOC single point with band energies (56 atoms, 12 k-points, with a search for the band edges over many further k-points): 78 s on 16 vCPUs (AMD EPYC).", "Together these used 50 vCPU-minutes.", "Of these, the runs added for a study of the band edges with spin–orbit coupling (methods run: r²SCAN+SOC) used 21 vCPU-minutes.", "A calculation may also rest on runs that weren't added for it."]}}